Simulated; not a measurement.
{"series": "Sn in place of Nb at the dislocations of Nb", "what_changes": "the dislocation", "about": "These values are gathered from the members' own records, and the series may have further members that aren't given here. A pair of members is compared in the methods that have both. The methods disagree on it if two put it in opposite orders, each by more than any stated margin, and it's otherwise too close to tell if one is within that margin. Signs are counted likewise. A percentage is null where the mean size is within the margin. Agreement between methods doesn't show that they're right.", "quantities": [{"quantity": "the binding energy at the best place found, in eV (positive for attraction)", "methods_and_checks": ["Plane-wave PAW DFT, on periodic arrays of dislocations 1 to 4 nm apart. PBEsol relaxed the structures, or RPBE those of Fe, Co and Ni, and the other methods are single points. This kind of calculation narrowly missed its check against measurements. r²SCAN gave 9 of 13 bindings within a factor of 1.5 (median error 18%), while H in Al, N in Fe, O in Ta and Ag in Al were 36 to 70% too weak. Differences between like cases had 13 of 16 signs right, but a median error of 53%, where 50% was allowed. That covers only the hosts Al, Fe, Ni, Cu, Ag, Ta and W."], "members": [{"member": "1/2⟨111⟩ edge dislocation", "PBEsol": 0.08, "r²SCAN": -0.01, "RPBE": 0.09}, {"member": "1/2⟨111⟩ screw dislocation", "note": "Its record lists doubts.", "PBEsol": -0.07, "r²SCAN": -0.09, "RPBE": -0.04}, {"member": "1/2⟨111⟩ 71° mixed dislocation", "note": "Its record lists doubts.", "PBEsol": -0.01, "r²SCAN": -0.07, "RPBE": 0.03}], "agreement": {"margin": 0.03, "all methods": {"on_each_member's_sign": {"agree": 1, "disagree": 0, "too_close_to_tell": 2}, "on_each_pair's_order": {"agree": 2, "disagree": 0, "too_close_to_tell": 1}}, "r²SCAN against PBEsol": {"on_each_member's_sign": {"agree": 1, "disagree": 0, "too_close_to_tell": 2}, "on_each_pair's_order": {"agree": 2, "disagree": 0, "too_close_to_tell": 1}, "mean_difference": -0.0567, "mean_absolute_difference_as_percent_of_the_mean_size": 106.2, "mean_absolute_difference_in_changes_between_members_as_percent_of_their_mean_size": 46.7}, "RPBE against PBEsol": {"on_each_member's_sign": {"agree": 2, "disagree": 0, "too_close_to_tell": 1}, "on_each_pair's_order": {"agree": 3, "disagree": 0}, "mean_difference": 0.0267, "mean_absolute_difference_as_percent_of_the_mean_size": 50.0, "mean_absolute_difference_in_changes_between_members_as_percent_of_their_mean_size": 20.0}}}]}